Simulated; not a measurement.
{"series": "Guests on Mg's site in MgZn7Se8 (F-43m)", "what_changes": "the guest", "about": "These values are gathered from the members' own records, and the series may have further members that aren't given here. A pair of members is compared in the methods that have both. The methods disagree on it if two put it in opposite orders, each by more than any stated margin, and it's otherwise too close to tell if one is within that margin. Signs are counted likewise. A percentage is null where the mean size is within the margin. Agreement between methods doesn't show that they're right.", "quantities": [{"quantity": "the donor level, at which it stops being positive, in eV below the conduction-band bottom", "methods_and_checks": ["Each member is one guest atom in a supercell at one k-point, corrected for the cell's size, and usually by a larger cell in r²SCAN, which in narrow gaps has four. With VASP its structures were searched for in PBEsol and relaxed in r²SCAN, with rVV10 where that is named. The hybrids HSE06 and DD-RSH-CAM, in our DFT code, start mainly from those and from each other's, and r²SCAN's levels are set against HSE06's band edges, so the three aren't independent. Spin–orbit coupling is left out. Where an element has several sites, members may be on different ones. A value that isn't settled is left out, and the members' own records have further doubts. On 104 measured levels r²SCAN was 14% of the gap off on average, which passed our mark. It missed on 3d metals on a site and in Ge. On 105 measured levels HSE06 was 13% of the gap off on average, which passed our mark. It missed on 3d metals on a site, on interstitials and in Ge. On 98 measured levels DD-RSH-CAM was 16% of the gap off on average, which passed our mark. It missed on 3d metals on a site, on interstitials, in Ge, on single acceptors, on interstitial hydrogen and on 3d metals. The tests of the method as it's run here weren't blind: the calculation, and our rules for which values count, were refined after results on those cases had been seen, though nothing was fitted to them. In earlier blind tests against measurement, all three passed our mark on hydrogen and missed it on single donors, and r²SCAN passed it on 3d metals and missed it on single acceptors. A level in the gap is never negative, so the tally of signs says nothing here."], "members": [{"member": "Li", "note": "It is (+1/−1) in HSE06 and DD-RSH-CAM. None was found in r²SCAN.", "HSE06": 2.36, "DD-RSH-CAM": 2.78}, {"member": "Be", "note": "None was found in each method."}, {"member": "B", "note": "It is (+1/−1) in DD-RSH-CAM. A hydrogen-like model gives it in r²SCAN and HSE06.", "r²SCAN": 0.02, "HSE06": 0.02, "DD-RSH-CAM": 0.03}, {"member": "C", "r²SCAN": 1.13, "HSE06": 0.83, "DD-RSH-CAM": 1.21}, {"member": "Na", "note": "None is counted, though there may be one, in r²SCAN. It isn't settled in HSE06 and DD-RSH-CAM."}, {"member": "Al", "note": "A hydrogen-like model gives it in each method.", "r²SCAN": 0.02, "HSE06": 0.02, "DD-RSH-CAM": 0.02}, {"member": "Si", "note": "It is (+2/0) in HSE06 and DD-RSH-CAM. It isn't settled in r²SCAN.", "HSE06": 0.61, "DD-RSH-CAM": 0.95}, {"member": "P", "r²SCAN": 0.84, "HSE06": 0.8, "DD-RSH-CAM": 1.18}, {"member": "K", "note": "It isn't settled in r²SCAN.", "HSE06": 1.92, "DD-RSH-CAM": 2.28}, {"member": "Ca", "note": "It is (+2/0) in DD-RSH-CAM. None was found in r²SCAN and HSE06.", "DD-RSH-CAM": 3.05}, {"member": "Sc", "note": "A hydrogen-like model gives it in HSE06. It rests on a trapped carrier's orbital in r²SCAN.", "r²SCAN": 0.08, "HSE06": 0.02, "DD-RSH-CAM": 0.17}, {"member": "Ti", "r²SCAN": 0.86, "HSE06": 0.98, "DD-RSH-CAM": 1.5}, {"member": "Cr", "r²SCAN": 1.55, "HSE06": 1.92, "DD-RSH-CAM": 2.73}, {"member": "Mn", "note": "None was found in HSE06 and DD-RSH-CAM. None is counted, though there may be one, in r²SCAN."}, {"member": "Fe", "r²SCAN": 1.59, "HSE06": 2.06, "DD-RSH-CAM": 2.47}, {"member": "Co", "note": "None was found in HSE06 and DD-RSH-CAM. It has no larger supercell.", "r²SCAN": 2.38}, {"member": "Ni", "note": "None was found in HSE06 and DD-RSH-CAM.", "r²SCAN": 2.09}, {"member": "Cu", "note": "None is counted, though there may be one, in each method."}, {"member": "Ga", "note": "It is (+1/−1) in DD-RSH-CAM. A hydrogen-like model gives it in r²SCAN and HSE06.", "r²SCAN": 0.02, "HSE06": 0.02, "DD-RSH-CAM": 0.04}, {"member": "Ge", "r²SCAN": 1.01, "HSE06": 0.98, "DD-RSH-CAM": 1.28}, {"member": "As", "r²SCAN": 0.64, "HSE06": 0.62, "DD-RSH-CAM": 1.01}, {"member": "Sr", "note": "It is (+2/0) in DD-RSH-CAM. None was found in r²SCAN and HSE06.", "DD-RSH-CAM": 2.97}, {"member": "Y", "note": "A hydrogen-like model gives it in each method.", "r²SCAN": 0.02, "HSE06": 0.02, "DD-RSH-CAM": 0.02}, {"member": "Zr", "r²SCAN": 0.18, "HSE06": 0.12, "DD-RSH-CAM": 0.5}, {"member": "Nb", "r²SCAN": 0.08, "HSE06": 0.11, "DD-RSH-CAM": 0.49}, {"member": "Mo", "r²SCAN": 0.76, "HSE06": 0.9, "DD-RSH-CAM": 1.36}, {"member": "Ru", "r²SCAN": 1.28, "HSE06": 1.55, "DD-RSH-CAM": 2.42}, {"member": "Rh", "r²SCAN": 1.88, "HSE06": 2.13, "DD-RSH-CAM": 2.84}, {"member": "Pd", "r²SCAN": 1.83, "HSE06": 2.03, "DD-RSH-CAM": 2.59}, {"member": "Ag", "note": "None is counted, though there may be one, in r²SCAN.", "HSE06": 2.43, "DD-RSH-CAM": 2.92}, {"member": "Cd", "note": "None was found in each method."}, {"member": "In", "note": "A hydrogen-like model gives it in each method.", "r²SCAN": 0.02, "HSE06": 0.02, "DD-RSH-CAM": 0.02}, {"member": "Sn", "r²SCAN": 0.74, "HSE06": 0.73, "DD-RSH-CAM": 1.11}, {"member": "Sb", "r²SCAN": 0.49, "HSE06": 0.48, "DD-RSH-CAM": 0.87}, {"member": "Ba", "note": "It rests on a trapped carrier's orbital in r²SCAN. It isn't settled in HSE06.", "r²SCAN": 2.05, "DD-RSH-CAM": 2.67}, {"member": "La", "note": "A hydrogen-like model gives it in each method.", "r²SCAN": 0.02, "HSE06": 0.02, "DD-RSH-CAM": 0.02}, {"member": "Gd", "note": "A hydrogen-like model gives it in each method. Its 4f electrons are held in the core.", "r²SCAN": 0.02, "HSE06": 0.02, "DD-RSH-CAM": 0.02}, {"member": "Er", "note": "A hydrogen-like model gives it in each method. Its 4f electrons are held in the core.", "r²SCAN": 0.02, "HSE06": 0.02, "DD-RSH-CAM": 0.02}, {"member": "Hf", "note": "It isn't settled in r²SCAN and HSE06.", "DD-RSH-CAM": 0.11}, {"member": "Ta", "note": "It isn't settled in r²SCAN and HSE06.", "DD-RSH-CAM": 0.24}, {"member": "W", "r²SCAN": 0.43, "HSE06": 0.51, "DD-RSH-CAM": 0.94}, {"member": "Re", "r²SCAN": 0.64, "HSE06": 0.86, "DD-RSH-CAM": 1.61}, {"member": "Ir", "r²SCAN": 1.57, "HSE06": 1.71, "DD-RSH-CAM": 2.3}, {"member": "Pt", "r²SCAN": 1.65, "HSE06": 1.78, "DD-RSH-CAM": 2.26}, {"member": "Au", "note": "It isn't settled in r²SCAN.", "HSE06": 2.3, "DD-RSH-CAM": 2.79}, {"member": "Pb", "r²SCAN": 1.33, "HSE06": 1.33, "DD-RSH-CAM": 1.67}, {"member": "Bi", "note": "It rests on a trapped carrier's orbital in r²SCAN.", "r²SCAN": 0.43, "HSE06": 0.31, "DD-RSH-CAM": 0.71}], "agreement": {"margin": 0.05, "all methods": {"on_each_member's_sign": {"agree": 27, "disagree": 0, "too_close_to_tell": 9}, "on_each_pair's_order": {"agree": 544, "disagree": 23, "too_close_to_tell": 58}}, "HSE06 against DD-RSH-CAM": {"on_each_member's_sign": {"agree": 26, "disagree": 0, "too_close_to_tell": 9}, "on_each_pair's_order": {"agree": 533, "disagree": 9, "too_close_to_tell": 53}, "mean_difference": -0.36, "mean_absolute_difference_as_percent_of_the_mean_size": 27.9, "mean_absolute_difference_in_changes_between_members_as_percent_of_their_mean_size": 22.8}, "r²SCAN against DD-RSH-CAM": {"on_each_member's_sign": {"agree": 23, "disagree": 0, "too_close_to_tell": 8}, "on_each_pair's_order": {"agree": 403, "disagree": 20, "too_close_to_tell": 42}, "mean_difference": -0.415, "mean_absolute_difference_as_percent_of_the_mean_size": 35.7, "mean_absolute_difference_in_changes_between_members_as_percent_of_their_mean_size": 36.9}}}, {"quantity": "the acceptor level, at which it turns negative, in eV above the valence-band top", "methods_and_checks": ["Each member is one guest atom in a supercell at one k-point, corrected for the cell's size, and usually by a larger cell in r²SCAN, which in narrow gaps has four. With VASP its structures were searched for in PBEsol and relaxed in r²SCAN, with rVV10 where that is named. The hybrids HSE06 and DD-RSH-CAM, in our DFT code, start mainly from those and from each other's, and r²SCAN's levels are set against HSE06's band edges, so the three aren't independent. Spin–orbit coupling is left out. Where an element has several sites, members may be on different ones. A value that isn't settled is left out, and the members' own records have further doubts. On 104 measured levels r²SCAN was 14% of the gap off on average, which passed our mark. It missed on 3d metals on a site and in Ge. On 105 measured levels HSE06 was 13% of the gap off on average, which passed our mark. It missed on 3d metals on a site, on interstitials and in Ge. On 98 measured levels DD-RSH-CAM was 16% of the gap off on average, which passed our mark. It missed on 3d metals on a site, on interstitials, in Ge, on single acceptors, on interstitial hydrogen and on 3d metals. The tests of the method as it's run here weren't blind: the calculation, and our rules for which values count, were refined after results on those cases had been seen, though nothing was fitted to them. In earlier blind tests against measurement, all three passed our mark on hydrogen and missed it on single donors, and r²SCAN passed it on 3d metals and missed it on single acceptors. A level in the gap is never negative, so the tally of signs says nothing here."], "members": [{"member": "Li", "note": "It is (+1/−1) in HSE06 and DD-RSH-CAM. A hydrogen-like model gives it in r²SCAN.", "r²SCAN": 0.13, "HSE06": 0.14, "DD-RSH-CAM": 0.42}, {"member": "Be", "note": "None was found in each method."}, {"member": "B", "note": "It is (+1/−1) in DD-RSH-CAM. None was found in r²SCAN and HSE06.", "DD-RSH-CAM": 3.17}, {"member": "C", "note": "None is counted, though there may be one, in each method."}, {"member": "Na", "note": "It rests on a trapped carrier's orbital in r²SCAN. It isn't settled in HSE06 and DD-RSH-CAM.", "r²SCAN": 0.55}, {"member": "Al", "note": "None was found in each method."}, {"member": "Si", "note": "None is counted, though there may be one, in HSE06 and DD-RSH-CAM. It isn't settled in r²SCAN."}, {"member": "P", "r²SCAN": 2.19, "HSE06": 2.21, "DD-RSH-CAM": 2.64}, {"member": "K", "note": "It rests on a trapped carrier's orbital in r²SCAN.", "r²SCAN": 0.97, "HSE06": 0.68, "DD-RSH-CAM": 0.98}, {"member": "Ca", "note": "None was found in r²SCAN and HSE06. None is counted, though there may be one, in DD-RSH-CAM."}, {"member": "Sc", "note": "None is counted, though there may be one, in each method."}, {"member": "Ti", "note": "None is counted, though there may be one, in each method."}, {"member": "Cr", "r²SCAN": 2.19, "HSE06": 2.31, "DD-RSH-CAM": 2.99}, {"member": "Mn", "note": "None was found in HSE06 and DD-RSH-CAM. None is counted, though there may be one, in r²SCAN."}, {"member": "Fe", "note": "None was found in HSE06 and DD-RSH-CAM. None is counted, though there may be one, in r²SCAN."}, {"member": "Co", "note": "None was found in HSE06 and DD-RSH-CAM. It has no larger supercell.", "r²SCAN": 2.35}, {"member": "Ni", "note": "None was found in DD-RSH-CAM.", "r²SCAN": 1.97, "HSE06": 1.95}, {"member": "Cu", "note": "It rests on a trapped carrier's orbital in r²SCAN.", "r²SCAN": 1.28, "HSE06": 0.86, "DD-RSH-CAM": 1.9}, {"member": "Ga", "note": "It is (+1/−1) in DD-RSH-CAM. None was found in r²SCAN and HSE06.", "DD-RSH-CAM": 3.16}, {"member": "Ge", "note": "None is counted, though there may be one, in each method."}, {"member": "As", "r²SCAN": 2.25, "HSE06": 2.28, "DD-RSH-CAM": 2.69}, {"member": "Sr", "note": "None was found in r²SCAN and HSE06. None is counted, though there may be one, in DD-RSH-CAM."}, {"member": "Y", "note": "None was found in each method."}, {"member": "Zr", "note": "None is counted, though there may be one, in each method."}, {"member": "Nb", "note": "None was found in HSE06 and DD-RSH-CAM. None is counted, though there may be one, in r²SCAN."}, {"member": "Mo", "note": "None was found in r²SCAN and HSE06.", "DD-RSH-CAM": 2.91}, {"member": "Ru", "r²SCAN": 1.92, "HSE06": 1.95, "DD-RSH-CAM": 2.41}, {"member": "Rh", "r²SCAN": 2.14, "HSE06": 2.11, "DD-RSH-CAM": 2.48}, {"member": "Pd", "r²SCAN": 1.55, "HSE06": 1.39, "DD-RSH-CAM": 1.67}, {"member": "Ag", "note": "It rests on a trapped carrier's orbital in r²SCAN.", "r²SCAN": 0.9, "HSE06": 0.64, "DD-RSH-CAM": 0.85}, {"member": "Cd", "note": "None was found in each method."}, {"member": "In", "note": "None was found in each method."}, {"member": "Sn", "note": "None is counted, though there may be one, in each method."}, {"member": "Sb", "note": "None was found in r²SCAN and HSE06.", "DD-RSH-CAM": 2.94}, {"member": "Ba", "note": "None was found in r²SCAN and DD-RSH-CAM. It isn't settled in HSE06."}, {"member": "La", "note": "None was found in each method."}, {"member": "Ce", "note": "None is counted, though there may be one, in each method."}, {"member": "Gd", "note": "None was found in each method. Its 4f electrons are held in the core."}, {"member": "Er", "note": "None was found in each method. Its 4f electrons are held in the core."}, {"member": "Hf", "note": "None was found in DD-RSH-CAM. None is counted, though there may be one, in r²SCAN and HSE06."}, {"member": "Ta", "note": "None was found in DD-RSH-CAM. None is counted, though there may be one, in r²SCAN and HSE06."}, {"member": "W", "note": "None was found in r²SCAN and HSE06.", "DD-RSH-CAM": 3.1}, {"member": "Re", "note": "None was found in HSE06 and DD-RSH-CAM. None is counted, though there may be one, in r²SCAN."}, {"member": "Ir", "r²SCAN": 2.32, "HSE06": 2.36, "DD-RSH-CAM": 2.76}, {"member": "Pt", "r²SCAN": 1.8, "HSE06": 1.73, "DD-RSH-CAM": 2.06}, {"member": "Au", "note": "It rests on a trapped carrier's orbital in r²SCAN.", "r²SCAN": 1.19, "HSE06": 0.95, "DD-RSH-CAM": 1.18}, {"member": "Pb", "note": "None is counted, though there may be one, in each method."}, {"member": "Bi", "note": "None is counted, though there may be one, in each method."}], "agreement": {"margin": 0.05, "all methods": {"on_each_member's_sign": {"agree": 14, "disagree": 0}, "on_each_pair's_order": {"agree": 81, "disagree": 4, "too_close_to_tell": 6}}, "r²SCAN against DD-RSH-CAM": {"on_each_member's_sign": {"agree": 13, "disagree": 0}, "on_each_pair's_order": {"agree": 71, "disagree": 3, "too_close_to_tell": 4}, "mean_difference": -0.323, "mean_absolute_difference_as_percent_of_the_mean_size": 17.3, "mean_absolute_difference_in_changes_between_members_as_percent_of_their_mean_size": 30.5}, "HSE06 against DD-RSH-CAM": {"on_each_member's_sign": {"agree": 13, "disagree": 0}, "on_each_pair's_order": {"agree": 72, "disagree": 2, "too_close_to_tell": 4}, "mean_difference": -0.417, "mean_absolute_difference_as_percent_of_the_mean_size": 21.7, "mean_absolute_difference_in_changes_between_members_as_percent_of_their_mean_size": 22.7}}}, {"quantity": "formation energy from the elements at 0 K, with the Fermi level in mid-gap, in eV", "methods_and_checks": ["The guest comes from its element at 0 K, and any atom that it replaces returns to its own, so no compound limits their chemical potentials. The Fermi level is in the middle of HSE06's gap, and each method has its own lowest charge there. The elements have r²SCAN's structures and magnetic orders in each method, but for weak moments and moves worth under 0.05 eV, and any change that r²SCAN found in a larger supercell is added in each. Unless it's noted otherwise, the r²SCAN and rev-vdW-DF2 values are VASP's, shifted by our DFT code's difference from it on single points in r²SCAN. The HSE06 value comes from the same code and supercells as its levels, with no dispersion forces. The rev-vdW-DF2 value comes from single points in VASP on r²SCAN's structures and spins, at each charge within 0.5 eV of the lowest in r²SCAN. HSE06's and rev-vdW-DF2's formation energies haven't been checked against measurements."], "members": [{"member": "Li", "r²SCAN": 0.77, "HSE06": 0.77, "rev-vdW-DF2": 0.64}, {"member": "Be", "r²SCAN": 1.05, "HSE06": 0.88, "rev-vdW-DF2": 0.8}, {"member": "B", "r²SCAN": 3.52, "HSE06": 3.28, "rev-vdW-DF2": 3.06}, {"member": "C", "note": "The charge in mid-gap is +1 in r²SCAN, +1 in HSE06, 0 in rev-vdW-DF2.", "r²SCAN": 7.7, "HSE06": 7.57, "rev-vdW-DF2": 7.07}, {"member": "Na", "r²SCAN": 1.61, "HSE06": 1.72, "rev-vdW-DF2": 1.68}, {"member": "Al", "r²SCAN": 0.6, "HSE06": 0.45, "rev-vdW-DF2": 0.48}, {"member": "Si", "HSE06": 2.88}, {"member": "P", "r²SCAN": 4.7, "HSE06": 4.68, "rev-vdW-DF2": 4.07}, {"member": "K", "r²SCAN": 2.77, "HSE06": 2.9, "rev-vdW-DF2": 2.77}, {"member": "Ca", "r²SCAN": -0.37, "HSE06": -0.3, "rev-vdW-DF2": -0.26}, {"member": "Sc", "note": "HSE06's value rests on elemental Sc, and a hybrid is poorly suited to a metal with partly filled d bands.", "r²SCAN": -0.68, "HSE06": -0.79, "rev-vdW-DF2": -0.51}, {"member": "Ti", "note": "HSE06's value rests on elemental Ti, and a hybrid is poorly suited to a metal with partly filled d bands.", "r²SCAN": 0.9, "HSE06": 0.54, "rev-vdW-DF2": 1.14}, {"member": "Cr", "note": "HSE06's value rests on elemental Cr, and a hybrid is poorly suited to a magnetic metal.", "r²SCAN": 2.25, "HSE06": 1.68, "rev-vdW-DF2": 2.73}, {"member": "Mn", "note": "HSE06's value rests on elemental Mn, and a hybrid is poorly suited to a magnetic metal.", "r²SCAN": 0.91, "HSE06": 0.17, "rev-vdW-DF2": 1.63}, {"member": "Fe", "note": "HSE06's value rests on elemental Fe, and a hybrid is poorly suited to a magnetic metal.", "r²SCAN": 2.31, "HSE06": 1.34, "rev-vdW-DF2": 2.62}, {"member": "Co", "note": "HSE06's value rests on elemental Co, and a hybrid is poorly suited to a magnetic metal. It has no larger supercell.", "r²SCAN": 2.17, "HSE06": 1.09, "rev-vdW-DF2": 2.65}, {"member": "Ni", "note": "HSE06's value rests on elemental Ni, and a hybrid is poorly suited to a magnetic metal.", "r²SCAN": 2.57, "HSE06": 1.76, "rev-vdW-DF2": 2.83}, {"member": "Cu", "note": "The charge in mid-gap is 0 in r²SCAN, −1 in HSE06.", "r²SCAN": 2.69, "HSE06": 2.4}, {"member": "Ga", "r²SCAN": 1.37, "HSE06": 1.18, "rev-vdW-DF2": 1.25}, {"member": "Ge", "r²SCAN": 3.44, "HSE06": 3.34, "rev-vdW-DF2": 2.95}, {"member": "As", "r²SCAN": 4.07, "HSE06": 4.04, "rev-vdW-DF2": 3.48}, {"member": "Sr", "r²SCAN": 0.1, "HSE06": 0.16, "rev-vdW-DF2": 0.24}, {"member": "Y", "note": "HSE06's value rests on elemental Y, and a hybrid is poorly suited to a metal with partly filled d bands.", "r²SCAN": -0.76, "HSE06": -0.81, "rev-vdW-DF2": -0.51}, {"member": "Zr", "note": "HSE06's value rests on elemental Zr, and a hybrid is poorly suited to a metal with partly filled d bands.", "r²SCAN": 0.93, "HSE06": 0.93, "rev-vdW-DF2": 1.06}, {"member": "Nb", "note": "HSE06's value rests on elemental Nb, and a hybrid is poorly suited to a metal with partly filled d bands.", "r²SCAN": 2.52, "HSE06": 2.35, "rev-vdW-DF2": 2.93}, {"member": "Mo", "note": "The charge in mid-gap is +1 in r²SCAN, +1 in HSE06, +2 in rev-vdW-DF2. HSE06's value rests on elemental Mo, and a hybrid is poorly suited to a metal with partly filled d bands.", "r²SCAN": 4.11, "HSE06": 3.93, "rev-vdW-DF2": 4.41}, {"member": "Ru", "note": "The charge in mid-gap is 0 in r²SCAN, 0 in HSE06, +1 in rev-vdW-DF2. HSE06's value rests on elemental Ru, and a hybrid is poorly suited to a metal with partly filled d bands.", "r²SCAN": 4.47, "HSE06": 3.81, "rev-vdW-DF2": 4.51}, {"member": "Rh", "note": "HSE06's value rests on elemental Rh, and a hybrid is poorly suited to a metal with partly filled d bands.", "r²SCAN": 3.55, "HSE06": 2.94, "rev-vdW-DF2": 3.78}, {"member": "Pd", "note": "HSE06's value rests on elemental Pd, and a hybrid is poorly suited to a metal with partly filled d bands.", "r²SCAN": 3.69, "HSE06": 3.32, "rev-vdW-DF2": 3.59}, {"member": "Ag", "r²SCAN": 3.09, "HSE06": 2.92, "rev-vdW-DF2": 2.98}, {"member": "Cd", "r²SCAN": 1.48, "HSE06": 1.4, "rev-vdW-DF2": 1.51}, {"member": "In", "r²SCAN": 1.48, "HSE06": 1.44, "rev-vdW-DF2": 1.57}, {"member": "Sn", "note": "The charge in mid-gap is +2 in r²SCAN, +2 in HSE06, +1 in rev-vdW-DF2.", "r²SCAN": 3.12, "HSE06": 2.99, "rev-vdW-DF2": 2.85}, {"member": "Sb", "r²SCAN": 3.96, "HSE06": 3.96, "rev-vdW-DF2": 3.55}, {"member": "Ba", "r²SCAN": 0.68, "rev-vdW-DF2": 0.73}, {"member": "La", "note": "HSE06's value rests on elemental La, and a hybrid is poorly suited to a metal with partly filled d bands.", "r²SCAN": -0.39, "HSE06": -0.41, "rev-vdW-DF2": -0.16}, {"member": "Ce", "r²SCAN": -0.32, "rev-vdW-DF2": 0.36}, {"member": "Gd", "note": "The 4f electrons of Gd are held in the core, in the metal too, which may move all these values alike by some tenths of an eV. Its 4f electrons are held in the core.", "r²SCAN": -0.66, "HSE06": -0.7, "rev-vdW-DF2": -0.34}, {"member": "Er", "note": "The 4f electrons of Er are held in the core, in the metal too, which may move all these values alike by some tenths of an eV. Its 4f electrons are held in the core.", "r²SCAN": -0.72, "HSE06": -0.75, "rev-vdW-DF2": -0.41}, {"member": "Hf", "note": "HSE06's value rests on elemental Hf, and a hybrid is poorly suited to a metal with partly filled d bands.", "r²SCAN": 1.03, "HSE06": 1.01, "rev-vdW-DF2": 1.17}, {"member": "Ta", "r²SCAN": 3.25, "rev-vdW-DF2": 3.57}, {"member": "W", "note": "HSE06's value rests on elemental W, and a hybrid is poorly suited to a metal with partly filled d bands.", "r²SCAN": 5.06, "HSE06": 5.07, "rev-vdW-DF2": 5.11}, {"member": "Re", "note": "HSE06's value rests on elemental Re, and a hybrid is poorly suited to a metal with partly filled d bands.", "r²SCAN": 5.34, "HSE06": 5.12, "rev-vdW-DF2": 5.34}, {"member": "Ir", "note": "HSE06's value rests on elemental Ir, and a hybrid is poorly suited to a metal with partly filled d bands.", "r²SCAN": 4.68, "HSE06": 4.27, "rev-vdW-DF2": 4.83}, {"member": "Pt", "note": "HSE06's value rests on elemental Pt, and a hybrid is poorly suited to a metal with partly filled d bands.", "r²SCAN": 4.11, "HSE06": 3.78, "rev-vdW-DF2": 4.03}, {"member": "Au", "r²SCAN": 3.7, "HSE06": 3.49, "rev-vdW-DF2": 3.53}, {"member": "Pb", "r²SCAN": 3.15, "HSE06": 3.22, "rev-vdW-DF2": 3.08}, {"member": "Bi", "r²SCAN": 3.45, "HSE06": 3.47, "rev-vdW-DF2": 3.17}], "agreement": {"margin": 0.1, "all methods": {"on_each_member's_sign": {"agree": 45, "disagree": 1, "too_close_to_tell": 1}, "on_each_pair's_order": {"agree": 961, "disagree": 40, "too_close_to_tell": 77}}, "rev-vdW-DF2 against r²SCAN": {"on_each_member's_sign": {"agree": 44, "disagree": 1, "too_close_to_tell": 1}, "on_each_pair's_order": {"agree": 952, "disagree": 19, "too_close_to_tell": 64}, "mean_difference": 0.0391, "mean_absolute_difference_as_percent_of_the_mean_size": 10.2, "mean_absolute_difference_in_changes_between_members_as_percent_of_their_mean_size": 16.2}, "HSE06 against r²SCAN": {"on_each_member's_sign": {"agree": 43, "disagree": 0, "too_close_to_tell": 1}, "on_each_pair's_order": {"agree": 877, "disagree": 14, "too_close_to_tell": 55}, "mean_difference": -0.21, "mean_absolute_difference_as_percent_of_the_mean_size": 9.1, "mean_absolute_difference_in_changes_between_members_as_percent_of_their_mean_size": 13.7}}}, {"quantity": "its charge with the Fermi level in mid-gap", "methods_and_checks": ["Each member is one guest atom in a supercell at one k-point, corrected for the cell's size, and usually by a larger cell in r²SCAN, which in narrow gaps has four. With VASP its structures were searched for in PBEsol and relaxed in r²SCAN, with rVV10 where that is named. The hybrids HSE06 and DD-RSH-CAM, in our DFT code, start mainly from those and from each other's, and r²SCAN's levels are set against HSE06's band edges, so the three aren't independent. Spin–orbit coupling is left out. Where an element has several sites, members may be on different ones. A value that isn't settled is left out, and the members' own records have further doubts. On 104 measured levels r²SCAN was 14% of the gap off on average, which passed our mark. It missed on 3d metals on a site and in Ge. On 105 measured levels HSE06 was 13% of the gap off on average, which passed our mark. It missed on 3d metals on a site, on interstitials and in Ge. On 98 measured levels DD-RSH-CAM was 16% of the gap off on average, which passed our mark. It missed on 3d metals on a site, on interstitials, in Ge, on single acceptors, on interstitial hydrogen and on 3d metals. The tests of the method as it's run here weren't blind: the calculation, and our rules for which values count, were refined after results on those cases had been seen, though nothing was fitted to them. In earlier blind tests against measurement, all three passed our mark on hydrogen and missed it on single donors, and r²SCAN passed it on 3d metals and missed it on single acceptors. In the tallies, a charge of 0 or two equal charges count as too close to tell."], "members": [{"member": "Li", "r²SCAN": -1.0, "HSE06": -1.0, "DD-RSH-CAM": -1.0}, {"member": "Be", "r²SCAN": 0.0, "HSE06": 0.0, "DD-RSH-CAM": 0.0}, {"member": "B", "r²SCAN": 1.0, "HSE06": 1.0, "DD-RSH-CAM": 1.0}, {"member": "C", "r²SCAN": 1.0, "HSE06": 1.0, "DD-RSH-CAM": 1.0}, {"member": "Na", "r²SCAN": -1.0, "HSE06": -1.0}, {"member": "Al", "r²SCAN": 1.0, "HSE06": 1.0, "DD-RSH-CAM": 1.0}, {"member": "Si", "HSE06": 2.0, "DD-RSH-CAM": 2.0}, {"member": "P", "r²SCAN": 1.0, "HSE06": 1.0, "DD-RSH-CAM": 1.0}, {"member": "K", "r²SCAN": -1.0, "HSE06": -1.0, "DD-RSH-CAM": -1.0}, {"member": "Ca", "r²SCAN": 0.0, "HSE06": 0.0, "DD-RSH-CAM": 0.0}, {"member": "Sc", "r²SCAN": 1.0, "HSE06": 1.0, "DD-RSH-CAM": 1.0}, {"member": "Ti", "r²SCAN": 1.0, "HSE06": 1.0, "DD-RSH-CAM": 1.0}, {"member": "Cr", "r²SCAN": 0.0, "HSE06": 0.0, "DD-RSH-CAM": 0.0}, {"member": "Mn", "r²SCAN": 0.0, "HSE06": 0.0, "DD-RSH-CAM": 0.0}, {"member": "Fe", "r²SCAN": 0.0, "HSE06": 0.0, "DD-RSH-CAM": 0.0}, {"member": "Co", "note": "It has no larger supercell.", "r²SCAN": 0.0, "HSE06": 0.0, "DD-RSH-CAM": 0.0}, {"member": "Ni", "r²SCAN": 0.0, "HSE06": 0.0, "DD-RSH-CAM": 0.0}, {"member": "Cu", "r²SCAN": 0.0, "HSE06": -1.0, "DD-RSH-CAM": 0.0}, {"member": "Ga", "r²SCAN": 1.0, "HSE06": 1.0, "DD-RSH-CAM": 1.0}, {"member": "Ge", "r²SCAN": 1.0, "HSE06": 1.0, "DD-RSH-CAM": 2.0}, {"member": "As", "r²SCAN": 1.0, "HSE06": 1.0, "DD-RSH-CAM": 1.0}, {"member": "Sr", "r²SCAN": 0.0, "HSE06": 0.0, "DD-RSH-CAM": 0.0}, {"member": "Y", "r²SCAN": 1.0, "HSE06": 1.0, "DD-RSH-CAM": 1.0}, {"member": "Zr", "r²SCAN": 2.0, "HSE06": 2.0, "DD-RSH-CAM": 2.0}, {"member": "Nb", "r²SCAN": 1.0, "HSE06": 1.0, "DD-RSH-CAM": 1.0}, {"member": "Mo", "r²SCAN": 1.0, "HSE06": 1.0, "DD-RSH-CAM": 1.0}, {"member": "Ru", "r²SCAN": 0.0, "HSE06": 0.0, "DD-RSH-CAM": 0.0}, {"member": "Rh", "r²SCAN": 0.0, "HSE06": 0.0, "DD-RSH-CAM": 0.0}, {"member": "Pd", "r²SCAN": 0.0, "HSE06": 0.0, "DD-RSH-CAM": 0.0}, {"member": "Ag", "r²SCAN": -1.0, "HSE06": -1.0, "DD-RSH-CAM": -1.0}, {"member": "Cd", "r²SCAN": 0.0, "HSE06": 0.0, "DD-RSH-CAM": 0.0}, {"member": "In", "r²SCAN": 1.0, "HSE06": 1.0, "DD-RSH-CAM": 1.0}, {"member": "Sn", "r²SCAN": 2.0, "HSE06": 2.0, "DD-RSH-CAM": 2.0}, {"member": "Sb", "r²SCAN": 1.0, "HSE06": 1.0, "DD-RSH-CAM": 1.0}, {"member": "Ba", "r²SCAN": 0.0, "DD-RSH-CAM": 0.0}, {"member": "La", "r²SCAN": 1.0, "HSE06": 1.0, "DD-RSH-CAM": 1.0}, {"member": "Ce", "r²SCAN": 1.0}, {"member": "Gd", "note": "Its 4f electrons are held in the core.", "r²SCAN": 1.0, "HSE06": 1.0, "DD-RSH-CAM": 1.0}, {"member": "Er", "note": "Its 4f electrons are held in the core.", "r²SCAN": 1.0, "HSE06": 1.0, "DD-RSH-CAM": 1.0}, {"member": "Hf", "r²SCAN": 2.0, "HSE06": 2.0, "DD-RSH-CAM": 2.0}, {"member": "Ta", "r²SCAN": 1.0, "DD-RSH-CAM": 1.0}, {"member": "W", "r²SCAN": 2.0, "HSE06": 2.0, "DD-RSH-CAM": 1.0}, {"member": "Re", "r²SCAN": 1.0, "HSE06": 1.0, "DD-RSH-CAM": 0.0}, {"member": "Ir", "r²SCAN": 0.0, "HSE06": 0.0, "DD-RSH-CAM": 0.0}, {"member": "Pt", "r²SCAN": 0.0, "HSE06": 0.0, "DD-RSH-CAM": 0.0}, {"member": "Au", "r²SCAN": -1.0, "HSE06": -1.0, "DD-RSH-CAM": -1.0}, {"member": "Pb", "r²SCAN": 0.0, "HSE06": 0.0, "DD-RSH-CAM": 0.0}, {"member": "Bi", "r²SCAN": 1.0, "HSE06": 1.0, "DD-RSH-CAM": 1.0}], "agreement": {"all methods": {"on_each_member's_sign": {"agree": 29, "disagree": 0, "too_close_to_tell": 18}, "on_each_pair's_order": {"agree": 685, "disagree": 1, "too_close_to_tell": 390}}, "DD-RSH-CAM against r²SCAN": {"on_each_member's_sign": {"agree": 27, "disagree": 0, "too_close_to_tell": 18}, "on_each_pair's_order": {"agree": 613, "disagree": 1, "too_close_to_tell": 376}, "mean_difference": -0.0222, "mean_absolute_difference_as_percent_of_the_mean_size": 9.4, "mean_absolute_difference_in_changes_between_members_as_percent_of_their_mean_size": 15.6}, "HSE06 against r²SCAN": {"on_each_member's_sign": {"agree": 28, "disagree": 0, "too_close_to_tell": 16}, "on_each_pair's_order": {"agree": 634, "disagree": 0, "too_close_to_tell": 312}, "mean_difference": -0.0227, "mean_absolute_difference_as_percent_of_the_mean_size": 3.1, "mean_absolute_difference_in_changes_between_members_as_percent_of_their_mean_size": 5.1}}}, {"quantity": "the distance from the guest to its nearest atom at that charge, in Å", "methods_and_checks": ["It is VASP's, in the first supercell, after a search in PBEsol, and wasn't checked against measurement. Each functional relaxes from the last one's structure, and stops once it's predicted to gain under 8 meV more (16 in r²SCAN, after its first step), so distances may be a few hundredths of an Å off its own minimum, or still the last one's."], "members": [{"member": "Li", "r²SCAN": 2.44}, {"member": "Be", "r²SCAN": 2.28}, {"member": "B", "r²SCAN": 2.13}, {"member": "C", "r²SCAN": 1.98}, {"member": "Na", "r²SCAN": 2.62}, {"member": "Al", "r²SCAN": 2.41}, {"member": "P", "r²SCAN": 2.42}, {"member": "K", "r²SCAN": 2.84}, {"member": "Ca", "r²SCAN": 2.75}, {"member": "Sc", "r²SCAN": 2.58}, {"member": "Ti", "r²SCAN": 2.51}, {"member": "Cr", "r²SCAN": 2.49}, {"member": "Mn", "r²SCAN": 2.52}, {"member": "Fe", "r²SCAN": 2.46}, {"member": "Co", "note": "It has no larger supercell.", "r²SCAN": 2.42}, {"member": "Ni", "r²SCAN": 2.4}, {"member": "Cu", "r²SCAN": 2.41}, {"member": "Ga", "r²SCAN": 2.43}, {"member": "Ge", "r²SCAN": 2.53}, {"member": "As", "r²SCAN": 2.56}, {"member": "Sr", "r²SCAN": 2.85}, {"member": "Y", "r²SCAN": 2.69}, {"member": "Zr", "r²SCAN": 2.54}, {"member": "Nb", "r²SCAN": 2.54}, {"member": "Mo", "r²SCAN": 2.5}, {"member": "Ru", "r²SCAN": 2.52}, {"member": "Rh", "r²SCAN": 2.51}, {"member": "Pd", "r²SCAN": 2.51}, {"member": "Ag", "r²SCAN": 2.59}, {"member": "Cd", "r²SCAN": 2.63}, {"member": "In", "r²SCAN": 2.56}, {"member": "Sn", "r²SCAN": 2.56}, {"member": "Sb", "r²SCAN": 2.7}, {"member": "Ba", "r²SCAN": 2.96}, {"member": "La", "r²SCAN": 2.79}, {"member": "Ce", "r²SCAN": 2.78}, {"member": "Gd", "note": "Its 4f electrons are held in the core.", "r²SCAN": 2.71}, {"member": "Er", "note": "Its 4f electrons are held in the core.", "r²SCAN": 2.68}, {"member": "Hf", "r²SCAN": 2.53}, {"member": "Ta", "r²SCAN": 2.52}, {"member": "W", "r²SCAN": 2.42}, {"member": "Re", "r²SCAN": 2.41}, {"member": "Ir", "r²SCAN": 2.47}, {"member": "Pt", "r²SCAN": 2.47}, {"member": "Au", "r²SCAN": 2.54}, {"member": "Pb", "r²SCAN": 2.85}, {"member": "Bi", "r²SCAN": 2.78}]}]}